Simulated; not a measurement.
{"film": "amorphous In–Sn–Zn oxide (In:Sn:Zn = 4:1:1)", "defect": "one H in an oxygen vacancy", "series": "Single H atoms in oxygen vacancies in amorphous In–Sn–Zn oxide (In:Sn:Zn = 4:1:1), from site to site", "method": "Plane-wave PAW DFT in our DFT code, at the one k-point (¼, ¼, ¼) and at the film's own fixed lattice. r²SCAN found the structures, with the middle of a smooth cutoff at 330 eV in the searches and then at 540 eV. HSE06, DD-PBE0 and HISS are single points at those structures, at 510 eV. DD-PBE0 has 1/ε∞ = 0.248 of exact exchange, by the film's calculated ε∞, and HISS is a double range-separated hybrid. An even number of electrons was relaxed without spin, and then tested for a lower magnetic state in r²SCAN, but in the hybrids only at saddles with a narrow gap. \"HSE06, relaxed\" is no single point, but has each structure converged again in HSE06. At each charge DFT relaxed starting structures about the site, and for a full shell that stayed there a learned potential proposed more. The lowest form at the site was taken, which needn't be the lowest in the cell. Where hops were searched, it then settled, step by step, into any lower minimum that it reaches with its electrons kept, either over less than 0.2 eV or, if that minimum is no hop away, by a way no higher than its lowest hop. Values are for the settled form unless they say otherwise. Only forms with the H on metal were searched, and a hydroxyl beside trapped electrons may lie lower, as one did by 1.1 eV in r²SCAN in a cell of amorphous SnO₂. Further electrons count as the defect's if a metal within 4.2 Å of the H has a good share of them, so their trap may be a new bond beside it. Some starts at −1 moved metals, an O or the H by 1 to 3 Å to make room for one, and how fast such a form arises is unknown. The learned potential followed up only the first round of those starts, and only where that gave a new or lower form. A hop moves an O or H by over 1.5 Å to another site, or changes what an H is bonded to. It keeps any trapped electrons at every minimum and saddle on its way, and in r²SCAN has a barrier back of at least 0.15 eV. Its barrier is r²SCAN's highest saddle over the start, with no zero-point energy or correction for images. Where it has several, those within 0.1 eV of that one were tested too, and some lower ones, as where its prefactor is large. Its rate adds the waiting time over any of them that lengthens the wait by a quarter or more in some method. An untested one may still be the slowest. A rate is along that one way, and counts no time in any minimum but the start. A hop's end may fall further. A single hop may be undone, so these aren't the activation energies of diffusion. Climbing-image nudged elastic bands (NEBs) ran towards the likeliest neighbouring minima. A saddle was sought at each hump, and any that converged was relaxed down both sides, until saddles, or NEBs with no hump, joined the two ends, or a few rounds had run. The lowest hops found are given, with each sort of end in turn. Rates are from harmonic transition-state theory with quantum modes and no thermal expansion, times Skodje and Truhlar's tunnelling factor for a parabolic barrier. A prefactor is one saddle's rate divided by exp(−barrier/kT), so it includes the zero-point energy, which the barrier leaves out. Every method's rate has r²SCAN's prefactor, in which any other mode within 15 cm⁻¹ of zero counts as 15. The modes are the whole cell's, at the lower cutoff. Structures and charges are r²SCAN's. A metal counts as bonded to O and to H within 2.65 and 2.45 Å for In, 2.6 and 2.35 Å for Sn and 2.5 and 2.25 Å for Zn. A bond to O is broken or made if it passes that by 0.15 Å on both sides. Coordinates are in Å from the O, the vacant site, the H or the middle of two H.", "film's_making": "The film is modelled by 6 cubic and periodic cells of 150 atoms, with no surface and no hydrogen of their own. They're fully oxidised (In at +3, Sn at +4, Zn at +2), so no cation dopes them, and they have no carriers. A learned potential cooled each from a melt, at 30 K/ps from 1,900 to 700 K, at no pressure. Its cations began mixed at random, and cells so small can't show whether they would separate. r²SCAN relaxed the cells to zero pressure, though a cube keeps a shear stress, mostly of 1 to 2 GPa, and aged them: it put a vacancy (neutral, and +2) or a proton at each O, or a hydride beside each metal atom, relaxed, undid that and relaxed again, and kept forms that were over 0.04 eV lower with no O–O or metal–metal bond. A wider search can still find lower ones. A sputtered or ALD film isn't made so, and its structure may differ.", "known_errors": "A random sample of defects was repeated, across some tens of amorphous oxides of In or Sn with various other cations. At the same structures, 55 r²SCAN barriers differed in VASP by 0.04 eV (root mean square; 5% of their mean). Against the RPA at the same structures, 227 barriers differed by 14% of their mean in r²SCAN, 8% in HSE06, 7% in DD-PBE0 and 18% in HISS (root mean squares). On average r²SCAN's were 7% lower, and HISS's 7% higher. The following tests are of the same methods in amorphous In–Ga–Zn oxides, and not in this film. At 34 sites r²SCAN's search was repeated with twice the effort and another seed. Of their 50 lowest barriers, 37 stayed within 0.05 eV. The rest moved by a median of 24%, and three several-fold, mostly as the defect began in another form. At the full cutoff and with opposite finite differences, 12 hops' r²SCAN prefactors moved by 0.08 of a decade (root mean square; 20%), but the harmonic approximation itself wasn't tested. Converged again in cells eight times as large, in r²SCAN at the lower cutoff, 61 barriers moved by 0.10 eV (root mean square; 12% of their mean), and most where the defect rearranges the film widely. Nine more had saddles whose filled level lay over r²SCAN's conduction edge or within 0.3 eV of it, and at least four of those ionised. Even with their electrons kept at the defect, the nine fell by 25% on average (17% in HSE06 at those structures), and two by over 75%.", "lab_check": "Nothing that this method gives for defects in this film has been checked against measurements. Against six measured amorphous oxides with Sn or Mg, HSE06's gaps were on average 31% too narrow, and HISS's and DD-PBE0's 12 and 15% off (root mean squares). What follows is of the same method in oxides of In, Ga and Zn alone. We found no measured barrier or rate that is known to be this defect's, so these values are unchecked. Models of films' anneals and transistors' drift that were built on like calculations have missed their tests against measurements.", "cell": {"atoms": "In40 Sn10 Zn10 O90", "side_Å": 12.52, "film's_density_g/cm³": 6.72}, "site": "cell 1, site 82 (In2Sn), an O that was chosen at random, apart from its cell's others", "charges": [{"charge": "+1", "start": {"vacant_O_site_in_the_perfect_film": {"its_metals_(and_how_many_O_each_has)": "Sn at 2.02 Å (5 O), In at 2.08 Å (5 O), In at 2.15 Å (6 O)", "Bader_charge_e": -1.29, "electron's_potential_energy_over_the_mean_at_O_eV": -0.39}, "hydrogen_is": "H on metal", "hydrogen": [{"nearest_O_Å": 2.664, "its_metals": "Sn at 1.90 Å (4 O), In at 2.09 Å (5 O)", "Bader_charge_e": -0.46}]}, "search": "70 relaxations at neighbouring places, 63 NEBs and 73 saddles", "ionising": "It can give electrons to the conduction band, as it becomes a hydroxyl. In r²SCAN the lowest such way found has its top 0.88 eV over the start. That is only an upper bound, and has no rate, since the band lies well over its true edge at this k-point.", "hops": [{"hop": "H moves among the metals", "saddles_on_the_way": 4, "H_moves_Å": [1.63], "film's_change": {"furthest_move": "O by 2.97 Å", "move_over_0.5_Å": "5 O, 1 In and 2 Zn", "bonds_broken": "7 In–O and 3 Zn–O", "bonds_made": "7 In–O, 1 Sn–O and 3 Zn–O"}, "saddle": {"its_unstable_mode_moves_most": "O", "hydrogen": [{"nearest_O_Å": 2.259, "its_metals": "Sn at 1.73 Å (4 O)", "Bader_charge_e": -0.35}], "moving_O's_metals": "In at 1.97 Å (5 O), In at 2.00 Å (5 O), Zn at 2.05 Å (5 O)", "atoms_within_3.5_Å_of_the_moving_O_xyz": "O 0.00 0.00 0.00; In -0.30 -0.43 1.90; In 1.23 -0.36 -1.54; Zn -0.35 2.02 -0.13; H -1.36 -1.81 0.00; O 1.30 1.85 -1.21; O -1.16 1.73 1.66; O -2.56 0.98 -0.55; Sn -2.47 -1.00 -1.05; O -0.15 0.39 -2.95; O 1.07 -2.15 1.95; O 2.89 -1.08 -0.26", "imaginary_wavenumber_cm⁻¹": 105}, "end": {"hydrogen_is": "H on metal", "hydrogen": [{"nearest_O_Å": 2.238, "its_metals": "Sn at 1.86 Å (5 O), In at 1.95 Å (5 O)", "Bader_charge_e": -0.46}]}, "end_over_the_start_eV": {"r²SCAN": 0.44, "HSE06": 0.27, "DD-PBE0": 0.28, "HISS": 0.11, "HSE06, relaxed": 0.29}, "barrier_eV": {"r²SCAN": 0.8, "HSE06": 0.59, "DD-PBE0": 0.59, "HISS": 0.37, "HSE06, relaxed": 0.59}, "barrier's_range_across_methods": {"eV": 0.44, "percent_of_their_mean": 74}, "zero-point_change_eV": 0.08, "rates": {"100 °C": {"prefactor_THz": 0.082, "log10_of_the_rate_per_second": {"r²SCAN": 0.1, "HSE06": 3.0, "DD-PBE0": 3.0, "HISS": 5.9, "HSE06, relaxed": 3.0}, "range_in_decades": 5.9, "H's_rate_over_D's": 0.8}, "250 °C": {"prefactor_THz": 0.15, "log10_of_the_rate_per_second": {"r²SCAN": 3.4, "HSE06": 5.5, "DD-PBE0": 5.5, "HISS": 7.6, "HSE06, relaxed": 5.5}, "range_in_decades": 4.2, "H's_rate_over_D's": 0.9}, "400 °C": {"prefactor_THz": 0.19, "log10_of_the_rate_per_second": {"r²SCAN": 5.3, "HSE06": 6.9, "DD-PBE0": 6.9, "HISS": 8.5, "HSE06, relaxed": 6.9}, "range_in_decades": 3.3, "H's_rate_over_D's": 0.9}}}, {"hop": "from H on metal to a hydroxyl", "saddles_on_the_way": 4, "H_moves_Å": [2.56], "film's_change": {"furthest_move": "In by 1.81 Å", "move_over_0.5_Å": "1 In and 4 O", "bonds_broken": "5 In–O", "bonds_made": "4 In–O and 1 Zn–O"}, "saddle": {"its_unstable_mode_moves_most": "H", "hydrogen": [{"nearest_O_Å": 1.559, "its_metals": "Sn at 1.97 Å (4 O), In at 2.29 Å (5 O)", "Bader_charge_e": -0.1}], "atoms_within_3.5_Å_of_the_moving_H_xyz": "H 0.00 0.00 0.00; O 0.78 -1.35 0.03; Sn -1.71 0.92 -0.37; In 1.55 1.60 -0.55; O -2.16 -0.89 -1.20; Sn 0.97 -2.04 1.93; O 0.28 2.39 -2.06; O 2.55 0.20 -1.90; O -0.96 -1.83 2.47; O 1.60 2.39 1.47; In 0.36 1.61 2.82; O 1.62 -0.20 2.84; In 2.59 -1.84 -1.00; O -3.28 0.42 0.84; O -1.81 2.91 0.23; O 3.35 0.66 0.52", "imaginary_wavenumber_cm⁻¹": 1069}, "end": {"hydrogen_is": "a hydroxyl", "hydrogen": [{"nearest_O_Å": 1.033, "next_O_Å": 1.42, "between_those_O_Å": 2.45, "nearest_O's_metals": "In at 2.03 Å (6 O), Sn at 2.12 Å (4 O)", "Bader_charge_e": 0.64}], "trapped_electrons": {"of_the_highest_filled_level": "Sn with 4 O has 19% (and gains 0.76 e), In with 5 O has 10% (and gains 0.29 e)", "closest_of_those_metals": "Sn–In at 3.01 Å, against 3.41 in the perfect film"}}, "end_over_the_start_eV": {"r²SCAN": -0.77, "HSE06": -0.94, "DD-PBE0": -0.93, "HISS": -0.8, "HSE06, relaxed": -0.92}, "barrier_eV": {"r²SCAN": 0.93, "HSE06": 0.95, "DD-PBE0": 0.95, "HISS": 1.17, "HSE06, relaxed": 0.95}, "barrier's_range_across_methods": {"eV": 0.24, "percent_of_their_mean": 24}, "zero-point_change_eV": -0.09, "other_saddles_that_slow_it": [{"over_r²SCAN's_highest_eV": {"r²SCAN": -0.3, "HSE06": -0.45, "DD-PBE0": -0.45, "HISS": -0.78}, "imaginary_wavenumber_cm⁻¹": 94, "zero-point_change_eV": 0.03, "prefactor_THz": {"100 °C": 1.0, "250 °C": 1.3, "400 °C": 1.4}}], "rates": {"100 °C": {"prefactor_THz": 1200.0, "log10_of_the_rate_per_second": {"r²SCAN": 2.5, "HSE06": 2.3, "DD-PBE0": 2.2, "HISS": -0.7, "HSE06, relaxed": 2.3}, "range_in_decades": 3.2, "H's_rate_over_D's": 2.5}, "250 °C": {"prefactor_THz": 540.0, "log10_of_the_rate_per_second": {"r²SCAN": 5.6, "HSE06": 5.6, "DD-PBE0": 5.6, "HISS": 3.5, "HSE06, relaxed": 5.6}, "range_in_decades": 2.1, "H's_rate_over_D's": 1.6}, "400 °C": {"prefactor_THz": 400.0, "log10_of_the_rate_per_second": {"r²SCAN": 7.2, "HSE06": 7.5, "DD-PBE0": 7.4, "HISS": 5.9, "HSE06, relaxed": 7.4}, "range_in_decades": 1.6, "H's_rate_over_D's": 1.2}}, "notes": ["Its rates, and H's over D's (in r²SCAN), count the other saddle given too, while the barrier and the prefactor beside them are those of r²SCAN's highest alone. A height over it is from single points at both saddles, as the search left them, with spin tested only at a narrow gap. Relaxed HSE06 takes HSE06's."]}, {"hop": "from H on metal to a hydroxyl", "saddles_on_the_way": 1, "H_moves_Å": [3.07], "film's_change": {"furthest_move": "O by 0.97 Å", "move_over_0.5_Å": "1 O", "bonds_broken": "1 In–O", "bonds_made": "1 In–O"}, "saddle": {"its_unstable_mode_moves_most": "H", "hydrogen": [{"nearest_O_Å": 1.499, "its_metals": "Sn at 1.86 Å (4 O), In at 2.22 Å (5 O)", "Bader_charge_e": -0.06}], "atoms_within_3.5_Å_of_the_moving_H_xyz": "H 0.00 0.00 0.00; O 0.68 0.34 -1.29; Sn -1.63 -0.76 0.50; In 0.96 -1.82 -0.83; O -2.31 1.08 0.99; O -0.93 -2.59 -0.36; Sn 1.32 2.35 -1.29; O 2.14 2.01 0.52; O -2.76 -0.70 -1.25; O -0.53 2.98 -0.84; In -2.39 2.06 -0.82; Zn 0.94 2.47 1.91; Zn 0.81 0.11 -3.25", "imaginary_wavenumber_cm⁻¹": 1063}, "end": {"hydrogen_is": "a hydroxyl", "hydrogen": [{"nearest_O_Å": 0.999, "next_O_Å": 1.7, "between_those_O_Å": 2.67, "nearest_O's_metals": "Zn at 1.99 Å (4 O), Sn at 2.18 Å (6 O), In at 2.34 Å (5 O)", "Bader_charge_e": 0.6}], "trapped_electrons": {"of_the_highest_filled_level": "Sn with 4 O has 17% (and gains 0.97 e)"}}, "end_over_the_start_eV": {"r²SCAN": -0.14, "HSE06": -0.18, "DD-PBE0": -0.17, "HISS": -0.03, "HSE06, relaxed": -0.18}, "barrier_eV": {"r²SCAN": 1.1, "HSE06": 1.05, "DD-PBE0": 1.06, "HISS": 1.14, "HSE06, relaxed": 1.06}, "barrier's_range_across_methods": {"eV": 0.08, "percent_of_their_mean": 8}, "zero-point_change_eV": -0.02, "rates": {"100 °C": {"prefactor_THz": 19.0, "log10_of_the_rate_per_second": {"r²SCAN": -1.5, "HSE06": -0.9, "DD-PBE0": -1.1, "HISS": -2.1, "HSE06, relaxed": -1.0}, "range_in_decades": 1.1, "H's_rate_over_D's": 2.3}, "250 °C": {"prefactor_THz": 12.0, "log10_of_the_rate_per_second": {"r²SCAN": 2.5, "HSE06": 2.9, "DD-PBE0": 2.8, "HISS": 2.1, "HSE06, relaxed": 2.9}, "range_in_decades": 0.8, "H's_rate_over_D's": 1.7}, "400 °C": {"prefactor_THz": 9.9, "log10_of_the_rate_per_second": {"r²SCAN": 4.8, "HSE06": 5.1, "DD-PBE0": 5.0, "HISS": 4.5, "HSE06, relaxed": 5.1}, "range_in_decades": 0.6, "H's_rate_over_D's": 1.6}}}], "notes": ["The search ended while the defect was still finding lower forms, so few of this one's hops were tried."]}], "note_on_the_runs": "A run of rough relaxations has up to four, with the time of all and the steps of the longest.", "run_times": ["rough r²SCAN relaxations of a search, in our DFT code, 24 runs (150 atoms): 392 to 2,019 s each on 4 vCPUs (AMD EPYC, AMD EPYC 9755, Intel Xeon).", "rough r²SCAN bands, with their saddles and descents, in our DFT code, 63 runs (150 atoms): 167 to 7,892 s each on 4 vCPUs (AMD EPYC, AMD EPYC 9755, Intel Xeon).", "r²SCAN saddle search and single point, in our DFT code, 4 runs (150 atoms): 169 to 717 s each on 8 vCPUs (AMD EPYC, Intel Xeon).", "single points in HSE06, DD-PBE0, HISS, with the search for lower states, in our DFT code, 6 runs (150 atoms): 37 to 47 s each on one H100.", "HSE06 saddle search and single point, in our DFT code, 3 runs (150 atoms): 28 to 40 s each on one H100.", "r²SCAN relaxation and single point, in our DFT code, 3 runs (150 atoms): 226 to 373 s each on 8 vCPUs (AMD EPYC 9755, Intel Xeon).", "HSE06 relaxation and single point, in our DFT code, 3 runs (150 atoms): 23 to 30 s each on one H100.", "the whole cell's rough r²SCAN force constants, by finite differences, in our DFT code, 6 runs (150 atoms): 138 to 185 s each on one H100.", "single points in r²SCAN, HSE06, DD-PBE0, HISS, with the search for lower states, in our DFT code, 4 runs (150 atoms): 48 to 53 s each on one H100."]}